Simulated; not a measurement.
{"series": "Adsorption of the hydrides of C, N, O and F on amorphous Si₃N₄ with 4.3 F and 4.3 NH per nm², beyond DFT", "what_changes": "the element", "about": "These values are gathered from the members' own records, and the series may have further members that aren't given here. A pair of members is compared in the methods that have both. The methods disagree on it if two put it in opposite orders, each by more than any stated margin, and it's otherwise too close to tell if one is within that margin. Signs are counted likewise. A percentage is null where the mean size is within the margin. Agreement between methods doesn't show that they're right.", "quantities": [{"quantity": "adsorption energy, in eV", "methods_and_checks": ["Plane-wave PAW DFT, with one adsorbate in a periodic slab's cell. A learned potential proposed the poses, r²SCAN+rVV10 relaxed the best, and the other functionals took its lowest structure, which they relaxed again on metals and left as it was elsewhere, so another form may be lower in them. Each value is for the lowest structure found in which the adsorbate stays whole, counted from the clean slab and the free adsorbate, and is negative for binding. A member that reacted in every start, or in effect in its lowest structure, is missing. Reactions weren't searched for and no barrier was calculated, so a member with no remark on a lower product may be only metastable too. Members can also differ in their cell, as each one's coverage shows, and unlike surfaces in their slab's thickness and in how fully they're ended. The methods beyond DFT are single points on r²SCAN+rVV10's structures. The RPA takes the whole slab and PBEsol's orbitals, and rSE adds renormalised single excitations. A CCSD(T)-corrected value is RPA+rSE's on the slab, or failing that r²SCAN+rVV10's, plus CCSD(T)'s difference from it on a capped cluster."], "members": [{"member": "NH3", "note": "0.9 per nm²; N bonded to the surface's Si at 2.01 Å, hydrogen-bonded; counted from a metastable form of the clean slab; in r²SCAN+rVV10 its class is unchecked against measurements; in CCSD(T) its class is unchecked against measurements", "CCSD(T)-corrected": -0.75, "RPA+rSE": -0.79, "RPA": -0.67, "r²SCAN+rVV10": -0.81, "rev-vdW-DF2": -0.75, "RPBE-D3": -0.71, "HSE06-D3": -0.79, "ωB97M-V": -0.75}, {"member": "H2O", "note": "0.9 per nm²; hydrogen-bonded; counted from a metastable form of the clean slab; the search also met a lower product of a reaction, at -1.68 eV in r²SCAN+rVV10; in r²SCAN+rVV10 its class is unchecked against measurements; in CCSD(T) its class is unchecked against measurements", "CCSD(T)-corrected": -0.54, "RPA+rSE": -0.58, "RPA": -0.47, "r²SCAN+rVV10": -0.62, "rev-vdW-DF2": -0.56, "RPBE-D3": -0.55, "HSE06-D3": -0.6, "ωB97M-V": -0.58}, {"member": "HF", "note": "0.9 per nm²; hydrogen-bonded; counted from a metastable form of the clean slab; in r²SCAN+rVV10 its class is unchecked against measurements; in CCSD(T) its class is unchecked against measurements", "CCSD(T)-corrected": -0.5, "RPA+rSE": -0.56, "RPA": -0.44, "r²SCAN+rVV10": -0.62, "rev-vdW-DF2": -0.56, "RPBE-D3": -0.52, "HSE06-D3": -0.57, "ωB97M-V": -0.54}], "agreement": {"margin": 0.05, "all methods": {"on_each_member's_sign": {"agree": 3, "disagree": 0}, "on_each_pair's_order": {"agree": 2, "disagree": 0, "too_close_to_tell": 1}}, "RPA+rSE against CCSD(T)-corrected": {"on_each_member's_sign": {"agree": 3, "disagree": 0}, "on_each_pair's_order": {"agree": 2, "disagree": 0, "too_close_to_tell": 1}, "mean_difference": -0.0467, "mean_absolute_difference_as_percent_of_the_mean_size": 7.8, "mean_absolute_difference_in_changes_between_members_as_percent_of_their_mean_size": 8.0}, "RPA against CCSD(T)-corrected": {"on_each_member's_sign": {"agree": 3, "disagree": 0}, "on_each_pair's_order": {"agree": 2, "disagree": 0, "too_close_to_tell": 1}, "mean_difference": 0.07, "mean_absolute_difference_as_percent_of_the_mean_size": 11.7, "mean_absolute_difference_in_changes_between_members_as_percent_of_their_mean_size": 8.0}, "r²SCAN+rVV10 against CCSD(T)-corrected": {"on_each_member's_sign": {"agree": 3, "disagree": 0}, "on_each_pair's_order": {"agree": 2, "disagree": 0, "too_close_to_tell": 1}, "mean_difference": -0.0867, "mean_absolute_difference_as_percent_of_the_mean_size": 14.5, "mean_absolute_difference_in_changes_between_members_as_percent_of_their_mean_size": 24.0}, "rev-vdW-DF2 against CCSD(T)-corrected": {"on_each_member's_sign": {"agree": 3, "disagree": 0}, "on_each_pair's_order": {"agree": 2, "disagree": 0, "too_close_to_tell": 1}, "mean_difference": -0.0267, "mean_absolute_difference_as_percent_of_the_mean_size": 4.5, "mean_absolute_difference_in_changes_between_members_as_percent_of_their_mean_size": 24.0}, "RPBE-D3 against CCSD(T)-corrected": {"on_each_member's_sign": {"agree": 3, "disagree": 0}, "on_each_pair's_order": {"agree": 2, "disagree": 0, "too_close_to_tell": 1}, "mean_difference": 0.00333, "mean_absolute_difference_as_percent_of_the_mean_size": 3.9, "mean_absolute_difference_in_changes_between_members_as_percent_of_their_mean_size": 24.0}, "HSE06-D3 against CCSD(T)-corrected": {"on_each_member's_sign": {"agree": 3, "disagree": 0}, "on_each_pair's_order": {"agree": 2, "disagree": 0, "too_close_to_tell": 1}, "mean_difference": -0.0567, "mean_absolute_difference_as_percent_of_the_mean_size": 9.5, "mean_absolute_difference_in_changes_between_members_as_percent_of_their_mean_size": 12.0}, "ωB97M-V against CCSD(T)-corrected": {"on_each_member's_sign": {"agree": 3, "disagree": 0}, "on_each_pair's_order": {"agree": 2, "disagree": 0, "too_close_to_tell": 1}, "mean_difference": -0.0267, "mean_absolute_difference_as_percent_of_the_mean_size": 4.5, "mean_absolute_difference_in_changes_between_members_as_percent_of_their_mean_size": 16.0}}}]}